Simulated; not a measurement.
{"series": "Fe clusters on W(110)", "what_changes": "the number of atoms", "about": "These values are gathered from the members' own records, and the series may have further members that aren't given here. A pair of members is compared in the methods that have both. The methods disagree on it if two put it in opposite orders, each by more than any stated margin, and it's otherwise too close to tell if one is within that margin. Signs are counted likewise. A percentage is null where the mean size is within the margin. Agreement between methods doesn't show that they're right.", "quantities": [{"quantity": "binding of the last atom, against a lone adatom, in eV", "methods_and_checks": ["Slab DFT in our DFT code, on the lowest flat and heaped clusters that a search with learned potentials and DFT found. Each semilocal method relaxed those, and any hybrid's or VASP's values are single points. A positive binding is a gain. One that breaks or much stretches a bond of the slab counts as reacted, and is used only where no other was found, or where most clusters react. A cluster is heaped if an atom sits on top of others, or stands over 1.2 Å above one and clearly further from the slab, so an upright one counts. Any other is called flat, and can be tilted, puckered or even three-dimensional. Either may be a saddle. This method missed our own marks against measurements. In r²SCAN+rVV10, dimers' binding on metals had a median error of 47% (0.09 eV; always guessing the measured median gives 34%), too strong in 6 of 14, with the right sign in 10 of 11 changes over 0.1 eV. Lone atoms' binding, nearly all on metals, had a median error of 26% (0.53 eV; always guessing the measured median gives 15%), too strong in 21 of 26, with the right sign in 48 of 62 changes over 0.1 eV. Whether the flat cluster of six is the lower gave the observed wetting in 50 of 59 pairs, and wrongly said 'wets' in 9 and 'does not wet' in 0, while guessing that metals alone are wetted gets 50. No nitride, silica or passivated face was among these. The search can miss a form's lowest cluster, and the slab, its mesh or a sheet's cell can be too small. A search of twice the effort from another seed, on 25 random pairs whose surface mostly stays intact, ended over 0.1 eV lower for 8 of 129 structures and as much higher for 1 (by at most 1.2 eV, or 11% of that one's binding against free atoms). It found 6 forms that the first hadn't, and missed 3. With a denser mesh (and a metal one layer thicker) or a wider sheet, the binding per atom of 12 clusters of four against free atoms moved by at most 0.09 eV (2%). Heaped less flat moved by at most 0.11 eV (10% of its mean size), but for one case whose new search missed the lowest heap, by 2.0 eV."], "members": [{"member": "2 atoms", "r²SCAN+rVV10": 0.21, "RPBE": 0.14}, {"member": "3 atoms", "r²SCAN+rVV10": 0.3, "RPBE": 0.17}, {"member": "4 atoms", "r²SCAN+rVV10": 0.28, "RPBE": 0.34}, {"member": "5 atoms", "r²SCAN+rVV10": 0.28, "RPBE": 0.14}, {"member": "6 atoms", "r²SCAN+rVV10": 0.38, "RPBE": 0.36}], "agreement": {"margin": 0.05, "RPBE against r²SCAN+rVV10": {"on_each_member's_sign": {"agree": 5, "disagree": 0}, "on_each_pair's_order": {"agree": 4, "disagree": 0, "too_close_to_tell": 6}, "mean_difference": -0.06, "mean_absolute_difference_as_percent_of_the_mean_size": 29.0, "mean_absolute_difference_in_changes_between_members_as_percent_of_their_mean_size": 141.7}}}, {"quantity": "energy per atom over the bulk metal, in eV", "methods_and_checks": ["Slab DFT in our DFT code, on the lowest flat and heaped clusters that a search with learned potentials and DFT found. Each semilocal method relaxed those, and any hybrid's or VASP's values are single points. A positive binding is a gain. One that breaks or much stretches a bond of the slab counts as reacted, and is used only where no other was found, or where most clusters react. A cluster is heaped if an atom sits on top of others, or stands over 1.2 Å above one and clearly further from the slab, so an upright one counts. Any other is called flat, and can be tilted, puckered or even three-dimensional. Either may be a saddle. This method missed our own marks against measurements. In r²SCAN+rVV10, dimers' binding on metals had a median error of 47% (0.09 eV; always guessing the measured median gives 34%), too strong in 6 of 14, with the right sign in 10 of 11 changes over 0.1 eV. Lone atoms' binding, nearly all on metals, had a median error of 26% (0.53 eV; always guessing the measured median gives 15%), too strong in 21 of 26, with the right sign in 48 of 62 changes over 0.1 eV. Whether the flat cluster of six is the lower gave the observed wetting in 50 of 59 pairs, and wrongly said 'wets' in 9 and 'does not wet' in 0, while guessing that metals alone are wetted gets 50. No nitride, silica or passivated face was among these. The search can miss a form's lowest cluster, and the slab, its mesh or a sheet's cell can be too small. A search of twice the effort from another seed, on 25 random pairs whose surface mostly stays intact, ended over 0.1 eV lower for 8 of 129 structures and as much higher for 1 (by at most 1.2 eV, or 11% of that one's binding against free atoms). It found 6 forms that the first hadn't, and missed 3. With a denser mesh (and a metal one layer thicker) or a wider sheet, the binding per atom of 12 clusters of four against free atoms moved by at most 0.09 eV (2%). Heaped less flat moved by at most 0.11 eV (10% of its mean size), but for one case whose new search missed the lowest heap, by 2.0 eV."], "members": [{"member": "2 atoms", "r²SCAN+rVV10": 0.27, "RPBE": 0.17}, {"member": "3 atoms", "r²SCAN+rVV10": 0.21, "RPBE": 0.13}, {"member": "4 atoms", "r²SCAN+rVV10": 0.18, "RPBE": 0.07}, {"member": "5 atoms", "r²SCAN+rVV10": 0.16, "RPBE": 0.08}, {"member": "6 atoms", "r²SCAN+rVV10": 0.14, "RPBE": 0.04}], "agreement": {"margin": 0.04, "RPBE against r²SCAN+rVV10": {"on_each_member's_sign": {"agree": 4, "disagree": 0, "too_close_to_tell": 1}, "on_each_pair's_order": {"agree": 5, "disagree": 0, "too_close_to_tell": 5}, "mean_difference": -0.094, "mean_absolute_difference_as_percent_of_the_mean_size": 49.0, "mean_absolute_difference_in_changes_between_members_as_percent_of_their_mean_size": 25.8}}}, {"quantity": "heaped less flat, for the whole cluster (positive if flat is lower), in eV", "methods_and_checks": ["Slab DFT in our DFT code, on the lowest flat and heaped clusters that a search with learned potentials and DFT found. Each semilocal method relaxed those, and any hybrid's or VASP's values are single points. A positive binding is a gain. One that breaks or much stretches a bond of the slab counts as reacted, and is used only where no other was found, or where most clusters react. A cluster is heaped if an atom sits on top of others, or stands over 1.2 Å above one and clearly further from the slab, so an upright one counts. Any other is called flat, and can be tilted, puckered or even three-dimensional. Either may be a saddle. This method missed our own marks against measurements. In r²SCAN+rVV10, dimers' binding on metals had a median error of 47% (0.09 eV; always guessing the measured median gives 34%), too strong in 6 of 14, with the right sign in 10 of 11 changes over 0.1 eV. Lone atoms' binding, nearly all on metals, had a median error of 26% (0.53 eV; always guessing the measured median gives 15%), too strong in 21 of 26, with the right sign in 48 of 62 changes over 0.1 eV. Whether the flat cluster of six is the lower gave the observed wetting in 50 of 59 pairs, and wrongly said 'wets' in 9 and 'does not wet' in 0, while guessing that metals alone are wetted gets 50. No nitride, silica or passivated face was among these. The search can miss a form's lowest cluster, and the slab, its mesh or a sheet's cell can be too small. A search of twice the effort from another seed, on 25 random pairs whose surface mostly stays intact, ended over 0.1 eV lower for 8 of 129 structures and as much higher for 1 (by at most 1.2 eV, or 11% of that one's binding against free atoms). It found 6 forms that the first hadn't, and missed 3. With a denser mesh (and a metal one layer thicker) or a wider sheet, the binding per atom of 12 clusters of four against free atoms moved by at most 0.09 eV (2%). Heaped less flat moved by at most 0.11 eV (10% of its mean size), but for one case whose new search missed the lowest heap, by 2.0 eV."], "members": [{"member": "4 atoms", "r²SCAN+rVV10": 1.86, "RPBE": 1.67}, {"member": "5 atoms", "r²SCAN+rVV10": 1.31, "RPBE": 1.05}, {"member": "6 atoms", "r²SCAN+rVV10": 1.24, "RPBE": 1.13}], "agreement": {"margin": 0.05, "RPBE against r²SCAN+rVV10": {"on_each_member's_sign": {"agree": 3, "disagree": 0}, "on_each_pair's_order": {"agree": 2, "disagree": 1}, "mean_difference": -0.187, "mean_absolute_difference_as_percent_of_the_mean_size": 12.7, "mean_absolute_difference_in_changes_between_members_as_percent_of_their_mean_size": 24.2}}}]}